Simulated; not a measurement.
{"film": "amorphous In–Ga oxide (In:Ga = 1:2)", "defect": "a doubly ionised oxygen vacancy", "series": "Oxygen vacancies in whole cells of amorphous In–Ga–Zn oxides, from film to film", "method": "Plane-wave PAW DFT in our DFT code, at the one k-point (¼, ¼, ¼) and at the film's own fixed lattice. r²SCAN found the structures, with the middle of a smooth cutoff at 330 eV in the searches and then at 540 eV. HSE06, DD-PBE0 and HISS are single points at those structures, at 510 eV. DD-PBE0 has 1/ε∞ = 0.284 of exact exchange, by the film's calculated ε∞, and HISS is a double range-separated hybrid. An even number of electrons was relaxed without spin, and then tested for a lower magnetic state in r²SCAN, but not in the hybrids. \"HSE06, relaxed\" has each structure converged again in HSE06. The search alone was at the k-point (½, ½, ½). A site is named by the metals about its O in the perfect film. A vacancy's site is the O's place that is left over when all O are matched to those by the least movement. The vacancy was relaxed at every O, and again with each near O halfway into it. Further starts came from a learned potential, which relaxed nine hard shakes at every O, and annealed the 16 lowest sites for 16 ps at up to 900 K. The neutral vacancy was relaxed at every O and about the lowest ionised forms, with metals drawn together, but had no anneal of its own, which may raise the level. A neutral form counts only if it keeps its electrons, though one that gives them to the conduction band may lie lower. A minimum or a hop wasn't kept if its atoms that move over 0.5 Å (16 or more, for a neutral form) form a chain across the cell, and so join their own images. A glass can relax for good when it's disturbed. So at low or limiting minima the defect was undone and the film relaxed, and any gain of over 0.05 eV was added back there, and at each minimum that is nearer to that film than to the first. That test can miss a gain, so a low site may still owe some of its depth to one. It can also find a gain that a form hadn't taken, which puts that form too high. A vacancy's O was put back in its own place and in other holes, 24 of them for the lowest sites. Hops between those minima were then tried in rounds, the likeliest to carry the flow first, by nudged elastic bands, and each saddle was converged and relaxed down both sides. It gets the lesser of their gains, and lies no lower than either. A converged elastic band also joins its own ends, at its top, and a low one that failed to was run longer, with twice the images. A band can step over a narrow saddle or a gain, or pass through a minimum or a hop that spans the cell, and so may join its ends too low. A minimum's chain across the cell was counted from the first film. But once the search had ended, up to two refused minima of charge +2 were tested further, if they lay over 0.05 eV under the lowest and had no chain as counted from a film that had relaxed for good. Each was kept if it stayed that low after more tests for a gain, and also after allowing for its change against plain vacancies in a cell four times as large. A gain that those tests found was also added back at any kept minimum that is nearer to its film than to every earlier one. The long-range barrier is the top of the lowest way that was found from a site to its own periodic image, over the cell's lowest site, without the zero-point energy. The diffusivity D is that of one defect in equilibrium on the whole periodic network, as the mean of three axes. The search aims at the lowest way in any direction, so D is often that of one channel, which repeats from cell to cell. Rates are from harmonic transition-state theory with quantum modes and no thermal expansion, times Skodje and Truhlar's tunnelling factor for a parabolic barrier. A prefactor is one saddle's rate divided by exp(−barrier/kT), so it includes the zero-point energy, which the barrier leaves out. Every method's rate has r²SCAN's prefactor, in which any other mode within 15 cm⁻¹ of zero counts as 15. The modes are the whole cell's, at the search's settings. A site's share of the time includes its vibrations' free energy, and a rate from the lowest site counts only for that site's share. Only the sites and saddles that matter most were converged at 540 eV, and have their own hybrids and modes. The rest keep the search's energies, moved as those moved on average, though a hybrid can reorder them by a few tenths of an eV. A linear fit of ours, of the hybrids' energies to interatomic distances, then picked any further minima of charge +2 that a hybrid might put under the lowest, and up to three of those were converged too. One was passed over if it lay in another relaxed film, or if its own or a neighbour's undoing showed a gain in r²SCAN, or by that fit one of over half its depth in a hybrid. No value is the fit's. It also picked saddles to converge, where their assumed heights made a hybrid's way across seem too low or too high. A step's free energy is never taken as lower than that of either end. Where unconverged minima more than halved D in that way, the weightiest were converged too. A missed hop would make D too low, and a missed deeper site too high. A real film also has rarer and deeper sites than one cell, and other defects that trap, so fewer defects should move more slowly there. A formation energy has the Fermi level at the same method's conduction edge, with the atoms at rest, counts O from ½O₂ and H from ½H₂, and has Kumagai and Oba's correction for a charge's images, as the mean over the cell's converged structures at that charge. The level is the Fermi level at which the lowest forms that were found at the two charges tie, wherever they lie in the cell. It's counted from that edge, so one in the gap is negative. D is the vacancy's, as the net flow of O that it carries, and not a tracer's. D at the edge is for the Fermi level at the conduction edge, if the ionised vacancy freely becomes the cell's lowest neutral one, which is assumed not to move. That one's hops would raise it, and a lower neutral form would lower it. It leaves out the charge +1, and the change in vibrations between those two. In, Ga and Zn count as bonded to O within 2.65, 2.35 and 2.5 Å, and to H within 2.45, 2.2 and 2.25. A bond to O is broken or made if it passes that by 0.15 Å on both sides.", "film's_making": "The film is modelled by 8 cubic, periodic and stoichiometric cells of 180 atoms, with no surface and no hydrogen of their own. A learned potential cooled each from a melt, at 10 K/ps from 1,900 to 700 K, at no pressure. r²SCAN relaxed the cells to zero pressure, though a cube keeps a shear stress of about 1 GPa, and aged them: it put a vacancy (neutral, and +2) or a proton at each O, or a hydride beside each metal atom, relaxed, undid that and relaxed again, and kept any form that was over 0.04 eV lower with no O–O or metal–metal bond. A wider search can still find lower ones. A sputtered or ALD film isn't made so, and its structure may differ.", "known_errors": "An ionised vacancy's change fills much of so small a cell, so one cell's figures are rough. In six cells of different compositions, r²SCAN's search went on with more starts at every O, about 65% more hops and a longer anneal at 1,000 K. That found a lower way across in three, by 0.10 to 0.32 eV, and moved the barrier by 0.13 eV (root mean square; 9%) and D at 300 °C by 0.9 of a decade. In 12 cells the lowest site and the two weightiest saddles were converged again in a cell eight times as large, in r²SCAN at the lower cutoff and with no new search. The heights of 19 saddles moved by 0.27 eV (root mean square; 19% of the mean barrier), and by up to 0.8, while 5 didn't converge. None of those cells was of lowered density. A minimum that is nearer to several relaxed films than to the first takes the greatest of their gains, which may be too much. At the search's own sites every method takes r²SCAN's gain, which the lowest has in about a third of the cells. Some of a site's depth in a hybrid may be a gain of the film's that r²SCAN lacks. The remaining tests were of single hops in such films. At the full cutoff and with opposite finite differences, 12 hops' r²SCAN prefactors moved by 0.08 of a decade (root mean square; 20%), but the harmonic approximation itself wasn't tested. At the same structures, 31 r²SCAN barriers differed in VASP by 0.05 eV (root mean square; 6%). Against the RPA at the same structures, 36 barriers of defects with H were on average 12% lower in r²SCAN, and 7 to 8% in HSE06 and DD-PBE0, while HISS's scattered by 12%. For 24 of bare vacancies, the root mean square difference was 5% in HSE06 and DD-PBE0, 10% in r²SCAN and 14% in HISS.", "lab_check": "We found no measured barrier or rate that is known to be this defect's, so these values are unchecked. Models of films' anneals and transistors' drift that were built on like calculations have missed their tests against measurements.", "cell": {"name": "cell 7", "atoms": "In24 Ga48 O108", "side_Å": 13.11, "film's_density_g/cm³": 5.82, "defects_per_cm³": "4e+20"}, "search": "824 relaxations and 675 tried hops gave 596 minima and 333 saddles that were kept. Of those, 7 sites and 10 tops were converged at 540 eV and kept, which in r²SCAN at 300 °C have 100% of the defect's time and 18% of the resistance. The main ones are given.", "lowest_sites": [{"site": "O 83 (In2Ga)", "film's_change": {"furthest_move": "In by 1.82 Å", "move_over_0.5_Å": "4 In, 13 O and 5 Ga", "bonds_broken": "5 In–O and 6 Ga–O", "bonds_made": "6 In–O and 4 Ga–O"}, "over_the_lowest_eV": {"r²SCAN": 0.0, "HSE06": 0.0, "DD-PBE0": 0.0, "HISS": 0.0, "HSE06, relaxed": 0.0}, "share_of_the_defect's_time_in_r²SCAN": {"100 °C": "11%", "400 °C": "5%"}}, {"site": "O 83 (In2Ga)", "film's_change": {"furthest_move": "In by 1.72 Å", "move_over_0.5_Å": "1 In, 3 Ga and 7 O", "bonds_broken": "3 In–O and 5 Ga–O", "bonds_made": "5 In–O and 3 Ga–O"}, "over_the_lowest_eV": {"r²SCAN": 0.06, "HSE06": 0.11, "DD-PBE0": 0.15, "HISS": 0.29, "HSE06, relaxed": 0.1}, "share_of_the_defect's_time_in_r²SCAN": {"100 °C": "47%", "400 °C": "37%"}}, {"site": "O 83 (In2Ga)", "film's_change": {"furthest_move": "In by 1.74 Å", "move_over_0.5_Å": "1 In, 3 Ga and 9 O", "bonds_broken": "3 In–O and 6 Ga–O", "bonds_made": "6 In–O and 3 Ga–O"}, "over_the_lowest_eV": {"r²SCAN": 0.1, "HSE06": 0.2, "DD-PBE0": 0.25, "HISS": 0.43, "HSE06, relaxed": 0.1}, "share_of_the_defect's_time_in_r²SCAN": {"100 °C": "38%", "400 °C": "45%"}, "notes": ["Converging it again in HSE06 moved an atom by 0.5 Å, to the same structure as another site, so the two count once in relaxed HSE06."]}], "lowest_way_across_in_r²SCAN": {"steps": 14, "sites": "O 81 (InGa2), O 82 (In3Ga), O 140 (Ga3), O 149 (InGa3), O 138 (In2Ga), O 151 (InGa2), O 168 (InGa3), O 81 (InGa2)"}, "limiting_steps": [{"step": "the film rearranges about the defect", "top": "a saddle", "sites": ["InGa3"], "O_moves_Å": 1.01, "film's_change": {"furthest_move": "O by 1.01 Å", "move_over_0.5_Å": "2 O and 1 In", "bonds_broken": "1 In–O and 1 Ga–O", "bonds_made": "1 In–O and 1 Ga–O"}, "moving_O's_metals": "Ga at 1.82 Å (4 O), In at 2.09 Å (5 O)", "atoms_within_3.5_Å_of_the_moving_O_xyz": "O 0.00 0.00 0.00; Ga -0.05 0.04 1.82; In -1.89 -0.64 -0.64; Ga 1.15 -1.88 -1.19; O -0.64 -2.09 -1.66; In -0.39 2.60 -1.31; O -0.57 1.71 2.34; O 2.63 -1.58 0.13; O 1.60 -0.30 2.65; O -2.95 0.70 0.72; O 0.48 1.48 -2.73; O -1.24 -1.16 2.65; O 2.90 1.25 -0.86; O 1.88 -0.99 -2.63; O -2.54 -2.23 0.64", "imaginary_wavenumber_cm⁻¹": 104, "over_the_lowest_site_eV": {"r²SCAN": 1.95, "HSE06": 2.19, "DD-PBE0": 2.31, "HISS": 2.76, "HSE06, relaxed": 2.19}, "prefactor_from_r²SCAN's_lowest_site_THz": {"100 °C": 15000.0, "200 °C": 9600.0, "300 °C": 7600.0, "400 °C": 6600.0}, "share_of_the_network's_resistance_in_r²SCAN": {"100 °C": "18%", "400 °C": "2%"}}, {"step": "the film rearranges about the defect", "top": "a saddle", "sites": ["In2Ga2", "InGa3"], "O_moves_Å": 1.0, "film's_change": {"furthest_move": "O by 1.00 Å", "move_over_0.5_Å": "1 O and 1 In", "bonds_broken": "2 In–O and 1 Ga–O", "bonds_made": "2 In–O"}, "moving_O's_metals": "Ga at 1.88 Å (5 O), In at 2.28 Å (6 O), Ga at 2.35 Å (6 O), In at 2.48 Å (6 O)", "atoms_within_3.5_Å_of_the_moving_O_xyz": "O 0.00 0.00 0.00; Ga -1.45 0.39 1.12; In 1.71 0.86 1.24; Ga 0.70 1.37 -1.77; In 1.09 -2.17 0.51; O -0.16 0.01 2.60; O 1.61 -0.31 -2.19; O 2.69 -0.93 0.58; O -1.07 1.13 -2.51; In -1.82 -0.75 -2.24; O -0.24 2.92 -0.76; O 2.46 1.65 -0.62; O -2.83 1.06 -0.08; O -1.05 -2.94 0.81; O -1.52 2.17 1.94; O -2.77 -0.78 1.93; Ga -0.32 3.29 1.03", "imaginary_wavenumber_cm⁻¹": 45, "over_the_lowest_site_eV": {"r²SCAN": 1.93, "HSE06": 2.16, "DD-PBE0": 2.29, "HISS": 2.81, "HSE06, relaxed": 2.17}, "prefactor_from_r²SCAN's_lowest_site_THz": {"100 °C": 4800.0, "200 °C": 3000.0, "300 °C": 2300.0, "400 °C": 2000.0}, "share_of_the_network's_resistance_in_r²SCAN": {"100 °C": "15%", "400 °C": "5%"}}, {"step": "the film rearranges about the defect", "top": "a saddle", "sites": ["InGa2", "Ga3"], "O_moves_Å": 1.41, "film's_change": {"furthest_move": "O by 1.41 Å", "move_over_0.5_Å": "3 O", "bonds_broken": "2 Ga–O", "bonds_made": "2 Ga–O"}, "moving_O's_metals": "In at 2.04 Å (6 O), In at 2.06 Å (6 O)", "atoms_within_3.5_Å_of_the_moving_O_xyz": "O 0.00 0.00 0.00; In 1.61 0.43 -1.18; In -1.73 0.07 1.12; Ga -1.32 0.61 -1.90; Ga 1.25 0.82 1.91; O -0.41 1.62 2.09; O -2.22 1.44 -0.44; O 0.23 -0.26 -2.75; O 2.54 -1.34 -0.54; O -2.55 -1.63 -0.07; O 0.91 2.42 -1.59; O 2.80 0.94 0.82; O -1.27 -1.95 2.24; O 1.37 -0.80 2.82; Ga -1.52 -2.98 0.63", "imaginary_wavenumber_cm⁻¹": 222, "over_the_lowest_site_eV": {"r²SCAN": 2.08, "HSE06": 2.33, "DD-PBE0": 2.48, "HISS": 3.05, "HSE06, relaxed": 2.32}, "prefactor_from_r²SCAN's_lowest_site_THz": {"100 °C": 3700.0, "200 °C": 2000.0, "300 °C": 1400.0, "400 °C": 1200.0}, "share_of_the_network's_resistance_in_r²SCAN": {"100 °C": "0%", "400 °C": "4%"}}, {"step": "the film rearranges about the defect", "top": "a saddle", "sites": ["InGa2"], "O_moves_Å": 0.98, "film's_change": {"furthest_move": "O by 0.98 Å", "move_over_0.5_Å": "5 O", "bonds_broken": "3 In–O and 1 Ga–O", "bonds_made": "3 In–O and 1 Ga–O"}, "moving_O's_metals": "Ga at 1.92 Å (5 O), In at 2.10 Å (6 O), In at 2.18 Å (6 O)", "atoms_within_3.5_Å_of_the_moving_O_xyz": "O 0.00 0.00 0.00; Ga -1.19 1.23 -0.88; In 1.32 -0.40 1.58; In 0.84 -0.98 -1.76; O 1.44 -2.06 0.25; O -0.96 0.06 -2.46; O -2.73 0.12 -0.38; O -0.57 2.71 0.10; In -0.59 -2.81 0.55; O 2.44 1.44 0.72; O -0.97 -2.36 -1.46; Ga -2.46 -1.15 -1.77; O 2.65 0.05 -1.88; O -1.32 -0.96 2.82; O 0.86 1.19 3.01; In 0.90 2.82 1.58; In 2.34 2.10 -1.26; O 0.62 2.45 -2.38", "imaginary_wavenumber_cm⁻¹": 57, "over_the_lowest_site_eV": {"r²SCAN": 1.87, "HSE06": 2.08, "DD-PBE0": 2.18, "HISS": 2.54, "HSE06, relaxed": 2.09}, "prefactor_from_r²SCAN's_lowest_site_THz": {"100 °C": 3.4, "200 °C": 2.4, "300 °C": 2.0, "400 °C": 1.8}, "share_of_the_network's_resistance_in_r²SCAN": {"100 °C": "0%", "400 °C": "0%"}, "sets_the_barrier_in": ["r²SCAN", "HSE06", "DD-PBE0", "HISS", "HSE06, relaxed"]}], "long-range_barrier_eV": {"r²SCAN": 1.87, "HSE06": 2.08, "DD-PBE0": 2.18, "HISS": 2.54, "HSE06, relaxed": 2.09}, "its_range_across_methods": {"eV": 0.67, "percent_of_their_mean": 31}, "that_barrier_plus_the_lowest_site's_formation_energy_eV": {"r²SCAN": 3.85, "HSE06": 4.07, "DD-PBE0": 4.98, "HISS": 5.06, "HSE06, relaxed": 4.14}, "plainly_relaxed_vacancies_over_the_lowest_site_in_r²SCAN_eV": {"least": 0.51, "median": 1.94}, "level_(+2/0)_between_the_lowest_forms,_from_the_conduction_edge_eV": {"r²SCAN": 0.29, "HSE06": 0.2, "DD-PBE0": -0.17, "HISS": 0.14, "HSE06, relaxed": 0.17}, "diffusivity": {"100 °C": {"log10_of_D_in_cm²/s": {"r²SCAN": -25.1, "HSE06": -27.6, "DD-PBE0": -29.1, "HISS": -35.0, "HSE06, relaxed": -27.7}, "range_in_decades": 9.9, "log10_of_D_at_the_edge": {"r²SCAN": -25.1, "HSE06": -27.6, "DD-PBE0": -33.4, "HISS": -35.0, "HSE06, relaxed": -27.7}}, "200 °C": {"log10_of_D_in_cm²/s": {"r²SCAN": -20.1, "HSE06": -22.0, "DD-PBE0": -23.0, "HISS": -27.6, "HSE06, relaxed": -22.0}, "range_in_decades": 7.5, "log10_of_D_at_the_edge": {"r²SCAN": -20.1, "HSE06": -22.0, "DD-PBE0": -26.3, "HISS": -27.6, "HSE06, relaxed": -22.0}}, "300 °C": {"log10_of_D_in_cm²/s": {"r²SCAN": -16.9, "HSE06": -18.4, "DD-PBE0": -19.2, "HISS": -22.8, "HSE06, relaxed": -18.3}, "range_in_decades": 5.9, "log10_of_D_at_the_edge": {"r²SCAN": -16.9, "HSE06": -18.4, "HISS": -22.8, "HSE06, relaxed": -18.3}}, "400 °C": {"log10_of_D_in_cm²/s": {"r²SCAN": -14.6, "HSE06": -15.8, "DD-PBE0": -16.5, "HISS": -19.4, "HSE06, relaxed": -15.7}, "range_in_decades": 4.8, "log10_of_D_at_the_edge": {"r²SCAN": -14.6, "HSE06": -15.8, "DD-PBE0": -18.5, "HISS": -19.4, "HSE06, relaxed": -15.7}}}, "Arrhenius_fit_of_D": {"activation_energy_eV": {"r²SCAN": 1.75, "HSE06": 1.95, "DD-PBE0": 2.09, "HISS": 2.59, "HSE06, relaxed": 1.98}, "log10_of_D0_in_cm²/s": {"r²SCAN": -1.5, "HSE06": -1.2, "DD-PBE0": -0.8, "HISS": 0.0, "HSE06, relaxed": -0.9}}, "notes": ["The defect was undone at 67 minima of charge +2, and gains of up to 0.22 eV were added back at 10 of all 596."], "run_times": ["rough r²SCAN relaxations of a search, in our DFT code, 214 runs (180 atoms): 8 to 34 s each on one H200.", "rough r²SCAN searches for saddles, from guesses or nudged elastic bands, with their descents, in our DFT code, 225 runs (179 atoms): 21 to 156 s each on one H200.", "rough r²SCAN nudged elastic bands with twice the images, and their saddles and descents, in our DFT code, 7 runs (179 atoms): 39 to 63 s each on one H200.", "r²SCAN relaxation and single point, in our DFT code, 7 runs (179 atoms): 11 to 13 s each on one H200.", "single points in HSE06, DD-PBE0, HISS, with the search for lower states, in our DFT code, 16 runs (179 atoms): 36 to 54 s each on one H200.", "HSE06 relaxation and single point, in our DFT code, 7 runs (179 atoms): 19 to 24 s each on one H200.", "the whole cell's rough r²SCAN force constants, by finite differences, in our DFT code, 16 runs (179 atoms): 118 to 170 s each on one H200.", "r²SCAN saddle search and single point, in our DFT code, 9 runs (179 atoms): 12 to 17 s each on one H200.", "HSE06 saddle search and single point, in our DFT code, 9 runs (179 atoms): 27 to 55 s each on one H200.", "the molecule O₂ in each method, in our DFT code (2 atoms): 44 s on one H200.", "r²SCAN saddle search and single point, in our DFT code (179 atoms): 210 s on 8 vCPUs (AMD EPYC).", "single points in HSE06, DD-PBE0, HISS, with the search for lower states, in our DFT code (179 atoms): 49 s on one H100.", "HSE06 saddle search and single point, in our DFT code (179 atoms): 28 s on one H100.", "the whole cell's rough r²SCAN force constants, by finite differences, in our DFT code (179 atoms): 160 s on one H100."]}